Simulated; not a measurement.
{"material": "Pa-3 SrN₂O₆(111) on C2/m MgV₂O₆(201)", "family": "junctions of semiconductors and insulators", "design": {"substrate": "MgV2O6", "film": "SrN2O6", "fit": 1}, "method": "One abrupt interface between two stoichiometric slabs in vacuum, at 0 K, with the film strained to the substrate. Indices are on the axes of each space group's standard setting. Each crystal was relaxed beforehand in r²SCAN+rVV10 in VASP. The learned potential PET-MAD ranked its faces and endings, and with D3 chose the arrangement, and but for magnetic metals and some other magnets set the film's thinning and inner displacements and each slab's far face, which DFT holds as they are. r²SCAN+rVV10 in our DFT code (PAW, 480 eV, dipole correction) relaxed up to 6 Å on each side of the interface, and the same atoms of each slab alone, for up to three pairs of endings. The values are those of the pair with the highest work of separation less the cost of its two cuts, which is the potential's less what the bare slabs gain in DFT. Band edges are those of the unstrained bulk crystals in HSE06, plus any spin–orbit shift from r²SCAN in VASP, lined up by the atoms' potentials in each slab's middle, and followed to the interface along any field there.", "check_against_measurements": {"summary": "The valence offsets were compared with published measurements on 103 pairs, whatever face was measured, and the conduction offsets on 40, many of them derived from measured gaps. They were 0.91 and 0.93 eV off (root mean square). Half of the valence offsets were within 0.38 eV, but 19 missed by over 1 eV, and the worst by 3.9 eV. Sorted afterwards, those with a face that is said to be made neutral by a partly filled plane, or with a warning of a field, did no better than predicting no change, and those with a gap of over 6 eV were about 1.2 eV off. The work and the dipole are unchecked. About a fifth of the library was added after this comparison: most of its magnets, ordered alloys and semimetals, every crystal of over 24 atoms, and those with Pr, Nd or a noble gas.", "properties": {"valence offset": {"bar": "missed, with a mean error in a change of 0.92 eV, against a bar of 0.35 and 1.76 for predicting no change", "least_change_taken_as_resolved": "0.95 eV"}, "conduction offset": {"bar": "missed, with a mean error in a change of 0.70 eV, against a bar of 0.35 and 1.42 for predicting no change", "least_change_taken_as_resolved": "0.95 eV"}}}, "known_limit": "Our DFT code often warns that a k-mesh, which is shifted off Γ, lacks the crystal's symmetry. For 107 bulk crystals with that warning, the HSE06 gaps were within 0.1 eV of VASP's. Its effect on the slabs is untested.", "warnings": ["Only those faces of SrN₂O₆ that have small cells were tried, so it may have one of lower energy.", "Nothing tests how far the two crystals would react in time, or whether this interface could be grown. Other faces, endings or oxygen contents can give very different values."], "caution": "Some of these results are doubtful; see the notes after them.", "substrate": {"formula": "MgV2O6", "space_group": "C2/m", "lattice_lengths_A": [9.242, 3.469, 6.634], "face": "(201)", "cells_in_the_ending": 1, "outer_planes_before_relaxing": "O, O at 1.0 Å, MgV₂O at 1.7 Å, O at 1.9 Å", "on_the_relaxed_bare_face": "each element's outermost atom lies at a depth of 0.0 Å for O, 1.5 Å for V and 2.2 Å for Mg", "hse06_gap_eV": 3.98, "r2scan_rvv10_gap_without_spin_orbit_coupling_eV": 2.85, "spin_orbit_coupling_included": false, "bare_ionisation_energy_eV": 9.56, "bare_electron_affinity_eV": 5.58}, "film": {"formula": "SrN2O6", "space_group": "Pa-3", "lattice_lengths_A": [7.684, 7.684, 7.684], "face": "(111)", "cells_in_the_ending": 1, "outer_planes_before_relaxing": "O₆, N₃ at 0.6 Å, NO₆ at 1.9 Å, Sr₄NO₃ at 2.2 Å", "on_the_relaxed_bare_face": "each element's outermost atom lies at a depth of 0.0 Å for O, 0.6 Å for N and 2.0 Å for Sr", "note": "The lattice lengths are the unstrained crystal's, and the bare levels the strained film's.", "hse06_gap_eV": 5.78, "r2scan_rvv10_gap_without_spin_orbit_coupling_eV": 4.31, "spin_orbit_coupling_included": true, "bare_ionisation_energy_eV": 9.95, "bare_electron_affinity_eV": 4.17}, "fit": "1 cell of SrN₂O₆(111) on 3 of MgV₂O₆(201), with [1-10] along [010], in 98.7 Å² and 369 atoms; the film is strained by +0.8% and −4.2% in the plane and +1.2% along its normal", "values": {"valence_offset_eV": -0.7, "conduction_offset_eV": 1.1, "work_of_separation_J_per_m2": 0.69, "shortest_distance_across_A": 2.14, "interface_dipole_eV": -0.31, "alignment": "straddling (type I), with the lower conduction edge in MgV₂O₆ and the higher valence edge in MgV₂O₆"}, "standard_errors": {}, "definitions": {"valence_offset_eV": "The film's valence edge less the substrate's.", "conduction_offset_eV": "The film's conduction edge less the substrate's.", "work_of_separation_J_per_m2": "The energy to part the interface into two relaxed slabs, with the film still strained.", "shortest_distance_across_A": "The shortest distance between an atom of the substrate and one of the film.", "interface_dipole_eV": "How far joining raises the film's levels against the substrate's, from where a common vacuum level puts them."}, "search": ["the learned potential PET-MAD, with D3's dispersion, relaxed 32 placings, and has a work of separation of 0.64 J/m² for this one", "MgV₂O₆ ends, before relaxing and in one cell of its face, in O, O at 1.0 Å, MgV₂O at 1.7 Å, O at 1.9 Å", "SrN₂O₆ ends, before relaxing and in one cell of its face, in O₆, N₃ at 0.6 Å, NO₆ at 1.9 Å, Sr₄NO₃ at 2.2 Å"], "other_endings": [], "bonding": "shortest distance across 2.14 Å (O–Mg, the film's atom first); contacts within 1.17 times their covalent radii and 0.7 Å of both atoms' shortest: O–Mg 5.1 per nm² at 2.14–2.28 Å, Sr–O 3.0 per nm² at 2.42–2.69 Å, O–V 1.0 per nm² at 2.46 Å", "structure": {"cell_A": [[-10.406, 0.0, 0.0], [-5.203, -9.483, 0.0], [0.0, 0.0, 57.6]], "symbols": "O O O V Mg V O O O O O O V Mg V O O O O O O V Mg V O O O O O O V Mg V O O O O O O V Mg V O O O O O O V Mg V O O O O O O V Mg V O O O O O O V Mg V O O O O O O V Mg V O O O O O O V Mg V O O O O O O V Mg V O O O O O O V Mg V O O O O O O V Mg V O O O O O O V Mg V O O O O O O V Mg V O O O O O O V Mg V O O O O O O V Mg V O O O O O O V Mg V O O O O O O V Mg V O O O O O O V Mg V O O O O O O V Mg V O O O O O O O O O N N N O O O N O O O Sr Sr Sr Sr O O O N O O O N N N O O O O O O O O O O O O N N N O O O N O O O Sr Sr Sr Sr O O O N O O O N N N O O O O O O O O O O O O N N N O O O N O O O Sr Sr Sr Sr O O O N O O O N N N O O O O O O O O O O O O N N N O O O N O O O Sr Sr Sr Sr O O O N O O O N N N O O O O O O O O O O O O N N N O O O N O O O Sr Sr Sr Sr O O O N O O O N N N O O O O O O", "substrate_atoms": 189, "positions_from_the_learned_potential_A": [[-8.67, -4.19, 6.74], [-8.67, -8.97, 7.98], [-8.67, -1.51, 8.22], [-8.67, -3.77, 8.26], [-8.67, -7.23, 8.95], [-10.41, -1.02, 8.62], [-10.41, -3.13, 8.54], [-8.67, -5.27, 9.13], [-10.41, -7.59, 9.86], [-10.41, -0.79, 10.28], [-8.67, -3.1, 10.88], [-10.41, -5.17, 11.34], [-10.41, -7.28, 11.54], [-8.67, -1.21, 11.5], [-8.67, -4.59, 11.56], [-8.67, -6.79, 11.7], [-10.41, -8.8, 12.23], [-10.41, -1.67, 12.75], [-8.67, -4.34, 13.22], [-10.41, -6.68, 13.79], [-8.67, -8.73, 14.29], [-10.41, -1.37, 14.4], [-10.41, -4.78, 14.46], [-10.41, -8.18, 14.53], [-8.67, -0.83, 14.64], [-10.41, -2.88, 15.14], [-8.67, -5.22, 15.71], [-10.41, -7.89, 16.18], [-10.41, -0.74, 16.75], [-8.67, -2.79, 17.25], [-8.67, -4.92, 17.36], [-8.67, -8.32, 17.43], [-10.41, -2.25, 17.49], [-10.41, -4.38, 17.6], [-8.67, -6.42, 18.1], [-10.41, -8.76, 18.67], [-10.41, -1.95, 19.14], [-8.67, -4.29, 19.71], [-10.41, -6.34, 20.21], [-10.41, -8.47, 20.32], [-8.67, -2.39, 20.39], [-8.67, -5.79, 20.46], [-8.67, -7.92, 20.56], [-8.67, -0.49, 21.06], [-10.41, -2.83, 21.63], [-8.67, -5.49, 22.08], [-10.42, -7.87, 22.75], [-10.4, -0.4, 23.19], [-10.41, -2.54, 23.28], [-10.4, -5.92, 23.35], [-10.42, -9.36, 23.49], [-8.68, -2.0, 23.59], [-10.44, -4.02, 23.98], [-8.69, -6.26, 24.54], [-10.44, -9.11, 25.16], [-10.43, -1.88, 25.91], [-8.66, -3.91, 26.2], [-8.68, -6.06, 26.2], [-12.19, -9.35, 26.24], [-10.35, -3.37, 26.68], [-10.39, -5.49, 26.6], [-8.78, -7.6, 26.75], [-10.2, -3.1, 28.27], [-5.2, -4.19, 6.74], [-5.2, -8.97, 7.98], [-5.2, -1.51, 8.22], [-5.2, -3.77, 8.26], [-5.2, -7.23, 8.95], [-6.94, -1.02, 8.62], [-6.94, -3.13, 8.54], [-5.2, -5.27, 9.13], [-6.94, -7.59, 9.86], [-6.94, -0.79, 10.28], [-5.2, -3.1, 10.88], [-6.94, -5.17, 11.34], [-6.94, -7.28, 11.54], [-5.2, -1.21, 11.5], [-5.2, -4.59, 11.56], [-5.2, -6.79, 11.7], [-6.94, -8.8, 12.23], [-6.94, -1.67, 12.75], [-5.2, -4.34, 13.22], [-6.94, -6.68, 13.79], [-5.2, -8.73, 14.29], [-6.94, -1.37, 14.4], [-6.94, -4.78, 14.46], [-6.94, -8.18, 14.53], [-5.2, -0.83, 14.64], [-6.94, -2.88, 15.14], [-5.2, -5.22, 15.71], [-6.94, -7.89, 16.18], [-6.94, -0.74, 16.75], [-5.2, -2.79, 17.25], [-5.2, -4.92, 17.36], [-5.2, -8.32, 17.43], [-6.94, -2.25, 17.49], [-6.94, -4.38, 17.6], [-5.2, -6.42, 18.1], [-6.94, -8.76, 18.67], [-6.94, -1.95, 19.14], [-5.2, -4.29, 19.71], [-6.94, -6.34, 20.21], [-6.94, -8.47, 20.32], [-5.2, -2.39, 20.39], [-5.2, -5.79, 20.46], [-5.2, -7.92, 20.56], [-5.2, -0.49, 21.06], [-6.94, -2.83, 21.63], [-5.2, -5.49, 22.09], [-6.94, -7.85, 22.69], [-6.96, -0.4, 23.27], [-6.94, -2.53, 23.27], [-6.95, -5.92, 23.37], [-6.93, -9.34, 23.43], [-5.2, -1.98, 23.54], [-6.9, -4.01, 23.99], [-5.19, -6.32, 24.54], [-6.89, -9.03, 25.07], [-6.88, -1.84, 25.97], [-5.22, -3.99, 26.41], [-5.21, -6.02, 26.18], [-8.64, -9.47, 26.15], [-6.98, -3.38, 26.67], [-6.94, -5.57, 26.52], [-5.16, -7.49, 26.92], [-7.13, -3.14, 28.26], [-12.14, -4.19, 6.74], [-12.14, -8.97, 7.98], [-1.73, -1.51, 8.22], [-12.14, -3.77, 8.26], [-12.14, -7.23, 8.95], [-3.47, -1.02, 8.62], [-3.47, -3.13, 8.54], [-12.14, -5.27, 9.13], [-13.87, -7.59, 9.86], [-3.47, -0.79, 10.28], [-1.74, -3.1, 10.88], [-3.47, -5.17, 11.34], [-13.88, -7.28, 11.54], [-1.73, -1.21, 11.5], [-12.14, -4.59, 11.56], [-12.14, -6.79, 11.7], [-13.88, -8.8, 12.23], [-3.47, -1.67, 12.75], [-12.14, -4.34, 13.22], [-13.88, -6.68, 13.79], [-12.14, -8.73, 14.29], [-3.47, -1.37, 14.4], [-3.47, -4.78, 14.46], [-13.88, -8.18, 14.53], [-1.73, -0.83, 14.64], [-3.47, -2.88, 15.14], [-12.14, -5.22, 15.71], [-13.88, -7.89, 16.18], [-3.47, -0.74, 16.75], [-1.73, -2.79, 17.25], [-12.14, -4.92, 17.36], [-12.14, -8.32, 17.43], [-3.47, -2.25, 17.49], [-3.47, -4.38, 17.6], [-12.14, -6.42, 18.1], [-13.88, -8.76, 18.67], [-3.47, -1.95, 19.14], [-12.14, -4.29, 19.71], [-13.88, -6.34, 20.21], [-13.88, -8.47, 20.32], [-1.73, -2.39, 20.39], [-12.14, -5.79, 20.46], [-12.14, -7.92, 20.56], [-1.73, -0.49, 21.06], [-3.47, -2.83, 21.63], [-12.14, -5.5, 22.09], [-13.87, -7.88, 22.78], [-3.47, -0.38, 23.26], [-3.47, -2.54, 23.28], [-3.47, -5.93, 23.34], [-13.9, -9.37, 23.52], [-1.74, -1.97, 23.55], [-3.47, -4.03, 23.98], [-12.13, -6.3, 24.56], [-13.92, -9.09, 25.19], [-3.51, -1.96, 25.86], [-12.13, -3.95, 26.41], [-12.12, -5.98, 26.2], [-5.28, -9.42, 26.37], [-3.48, -3.43, 26.68], [-3.46, -5.51, 26.58], [-12.1, -7.46, 26.94], [-3.48, -3.11, 28.28], [-4.35, -5.34, 50.72], [-9.89, -1.52, 50.79], [-9.16, -7.92, 50.74], [-7.74, -1.16, 50.86], [-4.65, -0.49, 50.78], [-5.65, -3.6, 50.78], [-8.76, -1.5, 50.26], [-9.65, -8.92, 50.18], [-4.92, -4.38, 50.17], [-9.93, -8.85, 48.94], [-4.73, -4.21, 48.92], [-8.67, -1.83, 49.02], [-6.05, -8.15, 48.94], [-4.92, -8.67, 48.93], [-7.07, -8.88, 48.91], [-6.17, -6.9, 48.95], [-6.04, -1.78, 48.83], [-13.92, -6.46, 48.56], [-11.17, -1.79, 48.57], [-8.71, -6.61, 48.55], [-12.31, -4.23, 48.96], [-10.15, -4.35, 49.0], [-11.32, -6.16, 48.92], [-11.26, -4.91, 48.97], [-7.43, -4.28, 48.35], [-12.64, -8.81, 48.33], [-3.38, -1.79, 48.25], [-3.42, -2.24, 47.08], [-7.71, -4.04, 47.16], [-12.3, -8.71, 47.14], [-4.51, -2.35, 46.49], [-7.24, -3.04, 46.59], [-6.5, -0.17, 46.57], [-12.56, -7.67, 46.5], [-2.36, -2.59, 46.51], [-8.47, -4.82, 46.52], [-9.92, -2.28, 46.29], [-9.74, -7.56, 46.28], [-3.78, -5.15, 46.28], [-7.58, -7.59, 46.3], [-4.84, -7.04, 46.3], [-0.53, -0.37, 46.31], [-8.66, -7.78, 45.7], [-4.46, -6.02, 45.68], [-10.28, -1.25, 45.69], [-4.75, -5.87, 44.48], [-10.0, -1.08, 44.5], [-8.65, -8.19, 44.52], [-11.24, -5.09, 44.36], [-10.09, -5.56, 44.34], [-12.23, -5.86, 44.36], [-11.42, -3.84, 44.38], [-6.07, -8.22, 44.15], [-8.67, -3.48, 44.14], [-11.27, -8.21, 44.15], [-3.47, -3.47, 44.14], [-7.26, -1.39, 43.96], [-5.12, -1.08, 43.93], [-5.92, -3.1, 43.91], [-6.1, -1.85, 43.93], [-2.18, -1.08, 43.81], [-7.35, -5.86, 43.8], [-13.89, -8.24, 43.77], [-13.91, -8.62, 42.57], [-2.47, -0.9, 42.6], [-7.04, -5.71, 42.59], [-14.99, -8.94, 42.0], [-7.41, -9.29, 42.05], [-6.25, -6.5, 42.02], [-7.52, -4.74, 41.94], [-12.83, -8.68, 41.93], [-3.02, -1.81, 41.93], [-9.83, -8.53, 41.87], [-4.52, -4.59, 41.87], [-9.12, -1.98, 41.86], [-12.77, -4.33, 41.8], [-9.94, -3.97, 41.76], [-11.1, -6.77, 41.78], [-3.44, -4.66, 41.24], [-9.67, -2.89, 41.2], [-10.3, -7.57, 41.22], [-9.95, -2.71, 39.99], [-10.0, -7.4, 40.0], [-3.45, -5.03, 40.03], [-6.04, -1.93, 39.87], [-4.89, -2.4, 39.85], [-7.03, -2.69, 39.87], [-6.21, -0.68, 39.89], [-11.27, -5.06, 39.66], [-3.47, -0.32, 39.65], [-6.07, -5.05, 39.66], [-8.67, -0.31, 39.65], [-7.26, -7.72, 39.47], [-5.12, -7.41, 39.44], [-5.92, -9.42, 39.42], [-6.1, -8.17, 39.44], [-12.59, -7.4, 39.32], [-2.14, -2.7, 39.31], [-8.69, -5.08, 39.28], [-8.71, -5.46, 38.07], [-12.88, -7.22, 38.11], [-1.84, -2.54, 38.1], [-9.78, -5.78, 37.51], [-12.62, -6.13, 37.56], [-11.45, -3.34, 37.53], [-2.31, -1.58, 37.45], [-7.63, -5.52, 37.44], [-13.42, -8.13, 37.44], [-4.62, -5.37, 37.38], [-9.72, -1.43, 37.38], [-9.12, -8.3, 37.37], [-7.57, -1.17, 37.31], [-4.73, -0.81, 37.27], [-5.9, -3.61, 37.29], [-8.64, -1.49, 36.75], [-9.67, -9.21, 36.71], [-5.1, -4.4, 36.73], [-9.95, -9.04, 35.5], [-4.79, -4.24, 35.51], [-8.65, -1.87, 35.54], [-6.04, -8.25, 35.38], [-4.89, -8.72, 35.35], [-7.03, -9.02, 35.38], [-6.21, -7.01, 35.4], [-6.07, -1.89, 35.16], [-13.87, -6.64, 35.16], [-11.27, -1.89, 35.17], [-8.67, -6.63, 35.16], [-12.46, -4.55, 34.97], [-10.32, -4.24, 34.95], [-11.12, -6.26, 34.93], [-11.3, -5.01, 34.95], [-7.39, -4.24, 34.83], [-12.55, -9.02, 34.82], [-3.49, -1.92, 34.79], [-3.5, -2.33, 33.61], [-7.72, -4.04, 33.63], [-12.23, -8.89, 33.62], [-4.58, -2.67, 33.08], [-7.42, -2.96, 33.08], [-6.3, -0.27, 33.07], [-12.61, -7.9, 32.96], [-2.44, -2.41, 32.96], [-8.35, -4.92, 33.0], [-10.05, -2.54, 32.79], [-9.72, -7.61, 32.85], [-3.57, -5.28, 32.69], [-7.57, -7.75, 32.9], [-4.81, -7.04, 32.8], [-0.34, -0.49, 32.85], [-8.65, -7.93, 32.31], [-4.33, -6.09, 32.14], [-10.27, -1.47, 32.21], [-4.64, -5.96, 30.93], [-10.04, -1.35, 30.99], [-8.66, -8.45, 31.16], [-11.34, -5.38, 30.54], [-10.28, -6.02, 30.64], [-12.41, -5.95, 30.23], [-11.33, -4.14, 30.75], [-5.93, -8.37, 30.81], [-8.71, -3.65, 30.4], [-11.25, -8.49, 30.68], [-3.42, -3.49, 30.68], [-7.18, -1.51, 30.7], [-5.03, -1.41, 30.65], [-6.02, -3.33, 30.72], [-6.08, -2.09, 30.69], [-2.19, -0.85, 29.67], [-7.42, -5.95, 30.5], [-13.78, -8.61, 29.93], [-13.7, -9.25, 28.86], [-2.65, -0.52, 28.56], [-7.68, -6.31, 29.32], [-9.54, -0.15, 28.3], [-1.88, -0.37, 27.56], [-7.12, -7.31, 28.86], [-8.5, -5.64, 28.66], [-7.36, -0.02, 28.39], [-3.86, -0.32, 28.37]], "relaxed_positions_A": [[-8.67, -4.19, 6.74], [-8.67, -8.97, 7.98], [-8.67, -1.51, 8.22], [-8.67, -3.77, 8.26], [-8.67, -7.23, 8.95], [-10.41, -1.02, 8.62], [-10.41, -3.13, 8.54], [-8.67, -5.27, 9.13], [-10.41, -7.59, 9.86], [-10.41, -0.79, 10.28], [-8.67, -3.1, 10.88], [-10.41, -5.17, 11.34], [-10.41, -7.28, 11.54], [-8.67, -1.21, 11.5], [-8.67, -4.59, 11.56], [-8.67, -6.79, 11.7], [-10.41, -8.8, 12.23], [-10.41, -1.67, 12.75], [-8.67, -4.34, 13.22], [-10.41, -6.68, 13.79], [-8.67, -8.73, 14.29], [-10.41, -1.37, 14.4], [-10.41, -4.78, 14.46], [-10.41, -8.18, 14.53], [-8.67, -0.83, 14.64], [-10.41, -2.88, 15.14], [-8.67, -5.22, 15.71], [-10.41, -7.89, 16.18], [-10.41, -0.74, 16.75], [-8.67, -2.79, 17.25], [-8.67, -4.92, 17.36], [-8.67, -8.32, 17.43], [-10.41, -2.25, 17.49], [-10.41, -4.38, 17.6], [-8.67, -6.42, 18.1], [-10.41, -8.76, 18.67], [-10.41, -1.95, 19.14], [-8.67, -4.29, 19.71], [-10.41, -6.34, 20.21], [-10.41, -8.47, 20.32], [-8.67, -2.39, 20.39], [-8.67, -5.79, 20.46], [-8.67, -7.92, 20.56], [-8.67, -0.49, 21.06], [-10.41, -2.83, 21.63], [-8.67, -5.49, 22.09], [-10.42, -7.86, 22.75], [-10.4, -0.4, 23.2], [-10.41, -2.55, 23.28], [-10.39, -5.92, 23.35], [-10.41, -9.36, 23.48], [-8.68, -2.0, 23.58], [-10.44, -4.02, 23.99], [-8.68, -6.25, 24.55], [-10.43, -9.1, 25.15], [-10.43, -1.87, 25.91], [-8.66, -3.91, 26.23], [-8.68, -6.06, 26.22], [-12.18, -9.35, 26.23], [-10.36, -3.37, 26.69], [-10.39, -5.48, 26.6], [-8.8, -7.6, 26.76], [-10.22, -3.08, 28.28], [-5.2, -4.19, 6.74], [-5.2, -8.97, 7.98], [-5.2, -1.51, 8.22], [-5.2, -3.77, 8.26], [-5.2, -7.23, 8.95], [-6.94, -1.02, 8.62], [-6.94, -3.13, 8.54], [-5.2, -5.27, 9.13], [-6.94, -7.59, 9.86], [-6.94, -0.79, 10.28], [-5.2, -3.1, 10.88], [-6.94, -5.17, 11.34], [-6.94, -7.28, 11.54], [-5.2, -1.21, 11.5], [-5.2, -4.59, 11.56], [-5.2, -6.79, 11.7], [-6.94, -8.8, 12.23], [-6.94, -1.67, 12.75], [-5.2, -4.34, 13.22], [-6.94, -6.68, 13.79], [-5.2, -8.73, 14.29], [-6.94, -1.37, 14.4], [-6.94, -4.78, 14.46], [-6.94, -8.18, 14.53], [-5.2, -0.83, 14.64], [-6.94, -2.88, 15.14], [-5.2, -5.22, 15.71], [-6.94, -7.89, 16.18], [-6.94, -0.74, 16.75], [-5.2, -2.79, 17.25], [-5.2, -4.92, 17.36], [-5.2, -8.32, 17.43], [-6.94, -2.25, 17.49], [-6.94, -4.38, 17.6], [-5.2, -6.42, 18.1], [-6.94, -8.76, 18.67], [-6.94, -1.95, 19.14], [-5.2, -4.29, 19.71], [-6.94, -6.34, 20.21], [-6.94, -8.47, 20.32], [-5.2, -2.39, 20.39], [-5.2, -5.79, 20.46], [-5.2, -7.92, 20.56], [-5.2, -0.49, 21.06], [-6.94, -2.83, 21.63], [-5.2, -5.49, 22.09], [-6.94, -7.84, 22.69], [-6.95, -0.4, 23.27], [-6.94, -2.53, 23.28], [-6.95, -5.92, 23.36], [-6.93, -9.34, 23.43], [-5.2, -1.98, 23.54], [-6.9, -4.01, 24.0], [-5.19, -6.35, 24.54], [-6.9, -9.03, 25.08], [-6.89, -1.83, 25.96], [-5.22, -3.98, 26.38], [-5.21, -6.03, 26.18], [-8.63, -9.48, 26.16], [-6.97, -3.36, 26.66], [-6.93, -5.57, 26.53], [-5.15, -7.5, 26.93], [-7.11, -3.11, 28.25], [-12.14, -4.19, 6.74], [-12.14, -8.97, 7.98], [-1.73, -1.51, 8.22], [-12.14, -3.77, 8.26], [-12.14, -7.23, 8.95], [-3.47, -1.02, 8.62], [-3.47, -3.13, 8.54], [-12.14, -5.27, 9.13], [-13.87, -7.59, 9.86], [-3.47, -0.79, 10.28], [-1.74, -3.1, 10.88], [-3.47, -5.17, 11.34], [-13.88, -7.28, 11.54], [-1.73, -1.21, 11.5], [-12.14, -4.59, 11.56], [-12.14, -6.79, 11.7], [-13.88, -8.8, 12.23], [-3.47, -1.67, 12.75], [-12.14, -4.34, 13.22], [-13.88, -6.68, 13.79], [-12.14, -8.73, 14.29], [-3.47, -1.37, 14.4], [-3.47, -4.78, 14.46], [-13.88, -8.18, 14.53], [-1.73, -0.83, 14.64], [-3.47, -2.88, 15.14], [-12.14, -5.22, 15.71], [-13.88, -7.89, 16.18], [-3.47, -0.74, 16.75], [-1.73, -2.79, 17.25], [-12.14, -4.92, 17.36], [-12.14, -8.32, 17.43], [-3.47, -2.25, 17.49], [-3.47, -4.38, 17.6], [-12.14, -6.42, 18.1], [-13.88, -8.76, 18.67], [-3.47, -1.95, 19.14], [-12.14, -4.29, 19.71], [-13.88, -6.34, 20.21], [-13.88, -8.47, 20.32], [-1.73, -2.39, 20.39], [-12.14, -5.79, 20.46], [-12.14, -7.92, 20.56], [-1.73, -0.49, 21.06], [-3.47, -2.83, 21.63], [-12.14, -5.5, 22.09], [-13.86, -7.87, 22.77], [-3.47, -0.38, 23.26], [-3.47, -2.55, 23.28], [-3.46, -5.93, 23.33], [-13.89, -9.36, 23.51], [-1.74, -1.98, 23.55], [-3.47, -4.04, 23.99], [-12.13, -6.32, 24.56], [-13.92, -9.08, 25.19], [-3.5, -1.96, 25.82], [-12.13, -3.95, 26.39], [-12.12, -5.98, 26.2], [-5.28, -9.42, 26.37], [-3.48, -3.42, 26.66], [-3.46, -5.5, 26.58], [-12.08, -7.46, 26.95], [-3.48, -3.09, 28.25], [-4.3, -5.33, 50.67], [-9.84, -1.51, 50.74], [-9.11, -7.9, 50.68], [-7.69, -1.14, 50.8], [-4.61, -0.48, 50.73], [-5.6, -3.58, 50.72], [-8.71, -1.48, 50.21], [-9.6, -8.91, 50.13], [-4.87, -4.37, 50.12], [-9.89, -8.84, 48.89], [-4.69, -4.19, 48.86], [-8.62, -1.81, 48.97], [-6.01, -8.14, 48.89], [-4.87, -8.65, 48.88], [-7.02, -8.86, 48.86], [-6.12, -6.89, 48.9], [-5.99, -1.77, 48.78], [-13.87, -6.44, 48.51], [-11.12, -1.78, 48.52], [-8.67, -6.59, 48.5], [-12.26, -4.22, 48.91], [-10.1, -4.33, 48.95], [-11.28, -6.14, 48.86], [-11.21, -4.89, 48.91], [-7.39, -4.27, 48.3], [-12.59, -8.79, 48.28], [-3.33, -1.77, 48.19], [-3.37, -2.23, 47.03], [-7.67, -4.02, 47.11], [-12.25, -8.7, 47.09], [-4.46, -2.33, 46.44], [-7.2, -3.02, 46.54], [-6.46, -0.16, 46.52], [-12.51, -7.65, 46.45], [-2.31, -2.57, 46.46], [-8.42, -4.8, 46.46], [-9.87, -2.27, 46.24], [-9.7, -7.54, 46.23], [-3.73, -5.13, 46.22], [-7.54, -7.57, 46.24], [-4.79, -7.02, 46.25], [-0.48, -0.36, 46.26], [-8.61, -7.76, 45.65], [-4.41, -6.0, 45.63], [-10.23, -1.23, 45.64], [-4.7, -5.86, 44.43], [-9.95, -1.06, 44.44], [-8.61, -8.18, 44.47], [-11.2, -5.07, 44.31], [-10.04, -5.54, 44.28], [-12.18, -5.84, 44.31], [-11.37, -3.83, 44.33], [-6.02, -8.2, 44.09], [-8.62, -3.46, 44.09], [-11.23, -8.19, 44.1], [-3.42, -3.45, 44.09], [-7.21, -1.38, 43.91], [-5.07, -1.07, 43.88], [-5.87, -3.08, 43.86], [-6.05, -1.84, 43.88], [-2.14, -1.06, 43.76], [-7.3, -5.85, 43.75], [-13.85, -8.22, 43.72], [-13.86, -8.6, 42.51], [-2.42, -0.88, 42.55], [-7.0, -5.69, 42.54], [-14.94, -8.92, 41.95], [-7.37, -9.28, 42.0], [-6.2, -6.49, 41.97], [-7.47, -4.72, 41.89], [-12.78, -8.66, 41.88], [-2.97, -1.79, 41.88], [-9.78, -8.51, 41.82], [-4.47, -4.58, 41.82], [-9.08, -1.96, 41.81], [-12.72, -4.32, 41.75], [-9.89, -3.96, 41.71], [-11.06, -6.76, 41.73], [-3.39, -4.64, 41.18], [-9.62, -2.88, 41.15], [-10.26, -7.55, 41.16], [-9.91, -2.7, 39.94], [-9.95, -7.39, 39.95], [-3.4, -5.01, 39.98], [-5.99, -1.91, 39.82], [-4.84, -2.38, 39.79], [-6.98, -2.68, 39.82], [-6.17, -0.67, 39.83], [-11.23, -5.04, 39.6], [-3.42, -0.3, 39.6], [-6.02, -5.03, 39.6], [-8.62, -0.29, 39.6], [-7.21, -7.7, 39.41], [-5.07, -7.39, 39.39], [-5.87, -9.4, 39.37], [-6.05, -8.16, 39.39], [-12.54, -7.38, 39.26], [-2.1, -2.68, 39.26], [-8.64, -5.06, 39.23], [-8.66, -5.44, 38.02], [-12.83, -7.2, 38.05], [-1.79, -2.53, 38.04], [-9.74, -5.76, 37.46], [-12.57, -6.11, 37.5], [-11.41, -3.33, 37.47], [-2.27, -1.56, 37.4], [-7.58, -5.5, 37.39], [-13.38, -8.11, 37.39], [-4.58, -5.35, 37.32], [-9.67, -1.42, 37.33], [-9.08, -8.28, 37.32], [-7.52, -1.16, 37.25], [-4.68, -0.8, 37.21], [-5.85, -3.59, 37.24], [-8.59, -1.48, 36.69], [-9.62, -9.2, 36.66], [-5.05, -4.39, 36.67], [-9.91, -9.02, 35.45], [-4.75, -4.23, 35.46], [-8.61, -1.85, 35.49], [-5.99, -8.23, 35.32], [-4.84, -8.7, 35.3], [-6.98, -9.0, 35.32], [-6.17, -6.99, 35.34], [-6.02, -1.88, 35.11], [-13.83, -6.62, 35.11], [-11.23, -1.87, 35.11], [-8.62, -6.61, 35.11], [-12.41, -4.54, 34.92], [-10.27, -4.23, 34.89], [-11.08, -6.24, 34.88], [-11.26, -5.0, 34.9], [-7.34, -4.22, 34.77], [-12.5, -9.01, 34.77], [-3.44, -1.9, 34.74], [-3.46, -2.33, 33.56], [-7.69, -4.01, 33.58], [-12.16, -8.87, 33.57], [-4.54, -2.66, 33.04], [-7.41, -2.92, 33.05], [-6.24, -0.25, 33.02], [-12.55, -7.87, 32.91], [-2.4, -2.43, 32.9], [-8.31, -4.89, 32.94], [-10.02, -2.51, 32.77], [-9.68, -7.59, 32.84], [-3.56, -5.27, 32.68], [-7.52, -7.73, 32.85], [-4.77, -7.08, 32.75], [-0.34, -0.47, 32.81], [-8.61, -7.9, 32.28], [-4.32, -6.1, 32.12], [-10.26, -1.45, 32.18], [-4.62, -5.94, 30.92], [-10.04, -1.33, 30.96], [-8.63, -8.41, 31.13], [-11.31, -5.36, 30.54], [-10.24, -6.0, 30.64], [-12.37, -5.94, 30.23], [-11.31, -4.12, 30.73], [-5.91, -8.36, 30.75], [-8.7, -3.62, 30.35], [-11.21, -8.48, 30.61], [-3.41, -3.49, 30.64], [-7.18, -1.49, 30.67], [-5.02, -1.41, 30.62], [-6.02, -3.32, 30.71], [-6.08, -2.08, 30.67], [-2.22, -0.85, 29.68], [-7.4, -5.93, 30.46], [-13.75, -8.59, 29.93], [-13.71, -9.24, 28.86], [-2.67, -0.53, 28.57], [-7.7, -6.3, 29.3], [-9.57, -0.13, 28.34], [-1.89, -0.39, 27.58], [-7.18, -7.33, 28.84], [-8.52, -5.63, 28.64], [-7.39, -0.04, 28.36], [-3.88, -0.31, 28.37]], "largest_force_eV_per_A": 0.24}, "notes_on_the_results": {"warnings": ["The joined cell has rearranged, moving an atom of O in SrN₂O₆ by 1.7 Å, and another search could end elsewhere."]}, "run_times": ["structure search with the learned potential PET-MAD and D3 (369 atoms): 1,928 s on 16 vCPUs (AMD EPYC).", "r²SCAN+rVV10 potentials and edges of a bulk crystal in our DFT code, 2 runs (9 to 36 atoms): 6 s each on 16 vCPUs (AMD EPYC).", "HSE06 band edges of a bulk crystal in our DFT code (9 atoms): 11 s on 16 vCPUs (Intel Xeon).", "HSE06 band edges of a bulk crystal in our DFT code (36 atoms): 16 s on 60 vCPUs (AMD EPYC).", "r²SCAN+rVV10 relaxation of a slab in our DFT code, 3 runs (180 to 369 atoms): 193 to 1,539 s each on 16 vCPUs (AMD EPYC, Intel Xeon).", "r²SCAN+rVV10 single point of a slab in our DFT code, 3 runs (180 to 369 atoms): 58 to 384 s each on 16 vCPUs (AMD EPYC, Intel Xeon)."]}